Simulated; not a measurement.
{"material": "I-42d CuGaSe₂(101) on P6₃mc InN(11-20)", "family": "junctions of semiconductors and insulators", "design": {"substrate": "InN", "film": "CuGaSe2", "fit": 1}, "method": "One abrupt interface between two stoichiometric slabs in vacuum, at 0 K, with the film strained to the substrate. Indices are on the axes of each space group's standard setting. Each crystal was relaxed beforehand in r²SCAN+rVV10 in VASP. The learned potential PET-MAD ranked its faces and endings, and with D3 chose the arrangement, and but for magnetic metals and some other magnets set the film's thinning and inner displacements and each slab's far face, which DFT holds as they are. r²SCAN+rVV10 in our DFT code (PAW, 480 eV, dipole correction) relaxed up to 6 Å on each side of the interface, and the same atoms of each slab alone, for up to three pairs of endings. The values are those of the pair with the highest work of separation less the cost of its two cuts, which is the potential's less what the bare slabs gain in DFT. Band edges are those of the unstrained bulk crystals in HSE06, plus any spin–orbit shift from r²SCAN in VASP, lined up by the atoms' potentials in each slab's middle, and followed to the interface along any field there.", "check_against_measurements": {"summary": "The valence offsets were compared with published measurements on 103 pairs, whatever face was measured, and the conduction offsets on 40, many of them derived from measured gaps. They were 0.91 and 0.93 eV off (root mean square). Half of the valence offsets were within 0.38 eV, but 19 missed by over 1 eV, and the worst by 3.9 eV. Sorted afterwards, those with a face that is said to be made neutral by a partly filled plane, or with a warning of a field, did no better than predicting no change, and those with a gap of over 6 eV were about 1.2 eV off. The work and the dipole are unchecked. About a fifth of the library was added after this comparison: most of its magnets, ordered alloys and semimetals, every crystal of over 24 atoms, and those with Pr, Nd or a noble gas.", "properties": {"valence offset": {"bar": "missed, with a mean error in a change of 0.92 eV, against a bar of 0.35 and 1.76 for predicting no change", "least_change_taken_as_resolved": "0.95 eV"}, "conduction offset": {"bar": "missed, with a mean error in a change of 0.70 eV, against a bar of 0.35 and 1.42 for predicting no change", "least_change_taken_as_resolved": "0.95 eV"}}}, "known_limit": "Our DFT code often warns that a k-mesh, which is shifted off Γ, lacks the crystal's symmetry. For 107 bulk crystals with that warning, the HSE06 gaps were within 0.1 eV of VASP's. Its effect on the slabs is untested.", "warnings": ["Nothing tests how far the two crystals would react in time, or whether this interface could be grown. Other faces, endings or oxygen contents can give very different values."], "caution": "Some of these results are doubtful; see the notes after them.", "substrate": {"formula": "InN", "space_group": "P6_3mc", "lattice_lengths_A": [3.54, 3.54, 5.723], "face": "(11-20)", "cells_in_the_ending": 1, "outer_planes_before_relaxing": "In₂N₂, In₂N₂ at 1.8 Å", "on_the_relaxed_bare_face": "each element's outermost atom lies at a depth of 0.0 Å for N and 0.2 Å for In", "hse06_gap_eV": 0.68, "r2scan_rvv10_gap_without_spin_orbit_coupling_eV": 0.04, "spin_orbit_coupling_included": true, "bare_ionisation_energy_eV": 5.96, "bare_electron_affinity_eV": 5.27}, "film": {"formula": "CuGaSe2", "space_group": "I-42d", "lattice_lengths_A": [5.594, 5.594, 11.04], "face": "(101)", "cells_in_the_ending": 1, "outer_planes_before_relaxing": "Se, Ga at 0.6 Å, Se at 1.3 Å, Ga at 1.9 Å", "on_the_relaxed_bare_face": "each element's outermost atom lies at a depth of 0.0 Å for Se, 1.2 Å for Ga and 3.0 Å for Cu", "note": "The lattice lengths are the unstrained crystal's, and the bare levels the strained film's.", "hse06_gap_eV": 1.36, "r2scan_rvv10_gap_without_spin_orbit_coupling_eV": 0.59, "spin_orbit_coupling_included": true, "bare_ionisation_energy_eV": 5.64, "bare_electron_affinity_eV": 4.28}, "fit": "2 cells of CuGaSe₂(101) on 2 of InN(11-20), with [010] along [0001], in 70.2 Å² and 184 atoms; the film is strained by +2.3% and −0.9% in the plane and −0.8% along its normal", "values": {"valence_offset_eV": 0.44, "conduction_offset_eV": 1.12, "work_of_separation_J_per_m2": 1.1, "shortest_distance_across_A": 1.88, "interface_dipole_eV": 0.13, "alignment": "staggered (type II), with the lower conduction edge in InN and the higher valence edge in CuGaSe₂"}, "standard_errors": {"valence_offset_eV": 0.29, "conduction_offset_eV": 0.29, "interface_dipole_eV": 0.26, "shortest_distance_across_A": 0.01}, "definitions": {"valence_offset_eV": "The film's valence edge less the substrate's.", "conduction_offset_eV": "The film's conduction edge less the substrate's.", "work_of_separation_J_per_m2": "The energy to part the interface into two relaxed slabs, with the film still strained.", "shortest_distance_across_A": "The shortest distance between an atom of the substrate and one of the film.", "interface_dipole_eV": "How far joining raises the film's levels against the substrate's, from where a common vacuum level puts them.", "standard_errors": "Rough allowances for tied endings, a field in a slab, charge in r²SCAN's bands or a semimetal's gap on the k-mesh. They aren't statistical, and leave out the method's own error."}, "search": ["the learned potential PET-MAD, with D3's dispersion, relaxed 32 placings of 2 pairs of endings, and has a work of separation of 1.04 J/m² for this one", "InN ends, before relaxing and in one cell of its face, in In₂N₂, In₂N₂ at 1.8 Å", "CuGaSe₂ ends, before relaxing and in one cell of its face, in Se, Ga at 0.6 Å, Se at 1.3 Å, Ga at 1.9 Å"], "other_endings": ["in the same DFT with CuGaSe₂ ending in Cu, Se at 0.6 Å, Cu at 1.2 Å, Se at 1.9 Å, which ranks 0.00 J/m² behind: valence offset +0.86 eV, conduction offset +1.54 eV, dipole +0.45 eV and work of separation 1.10 J/m², with a bare ionisation energy of 5.54 eV for CuGaSe₂ and Cu–N nearest across (its joined cell's furthest atom, of Cu, moved 1.34 Å; less sure, for charge in r²SCAN's own bands and a rearranged joined cell)", "another pair of endings ties with the first, in this ranking or in the potential's alone, so its values could have come first"], "bonding": "shortest distance across 1.88 Å (Ga–N, the film's atom first); contacts within 1.17 times their covalent radii and 0.7 Å of both atoms' shortest: Ga–N 2.8 per nm² at 1.88–1.93 Å, Se–In 5.7 per nm² at 2.74–3.04 Å", "structure": {"cell_A": [[5.723, 0.0, 0.0], [0.0, 12.264, 0.0], [0.0, 0.0, 60.48]], "symbols": "In In N N In In N N In In N N In In N N In In N N In In N N In In N N In In N N In In N N In In N N In In N N In In N N In In N N In In N N In In N N In In N N In In N N In In N N In In N N In In N N In In N N In In N N In In N N In In N N In In N N In In N N Cu Se Cu Se Ga Se Ga Se Cu Se Cu Se Ga Se Ga Se Cu Se Cu Se Ga Se Ga Se Cu Se Cu Se Ga Se Ga Se Cu Se Cu Se Ga Se Ga Se Cu Se Cu Se Ga Se Ga Se Cu Se Cu Se Ga Se Ga Se Cu Se Cu Se Ga Se Ga Se Cu Se Cu Se Ga Se Ga Se Cu Se Cu Se Ga Se Ga Se", "substrate_atoms": 104, "positions_from_the_learned_potential_A": [[5.6, 3.88, 7.21], [2.74, 2.25, 7.2], [3.57, 4.13, 6.96], [0.71, 2.0, 6.96], [0.01, 0.99, 8.71], [2.87, 5.14, 8.71], [3.57, 1.03, 8.75], [0.71, 5.1, 8.75], [0.0, 4.08, 10.55], [2.87, 2.05, 10.55], [3.56, 4.1, 10.51], [0.7, 2.03, 10.51], [0.01, 1.02, 12.29], [2.87, 5.11, 12.29], [3.57, 1.02, 12.29], [0.7, 5.11, 12.29], [0.01, 4.09, 14.06], [2.87, 2.04, 14.06], [3.57, 4.09, 14.06], [0.7, 2.04, 14.06], [0.01, 1.02, 15.83], [2.87, 5.11, 15.83], [3.57, 1.02, 15.83], [0.7, 5.11, 15.83], [0.01, 4.09, 17.6], [2.87, 2.04, 17.6], [3.57, 4.09, 17.6], [0.7, 2.04, 17.6], [0.01, 1.02, 19.37], [2.87, 5.11, 19.37], [3.57, 1.02, 19.37], [0.7, 5.11, 19.37], [0.01, 4.09, 21.14], [2.87, 2.04, 21.14], [3.57, 4.09, 21.14], [0.7, 2.04, 21.14], [0.01, 1.02, 22.91], [2.87, 5.11, 22.91], [3.57, 1.02, 22.91], [0.7, 5.11, 22.91], [0.01, 4.04, 24.64], [2.88, 2.01, 24.68], [3.58, 4.04, 24.61], [0.7, 2.0, 24.75], [0.01, 1.06, 26.57], [2.89, 5.02, 26.39], [3.56, 1.0, 26.47], [0.74, 5.11, 26.37], [0.02, 4.16, 28.15], [2.92, 2.11, 28.21], [3.69, 4.02, 28.03], [0.78, 2.1, 28.47], [5.6, 10.01, 7.21], [2.74, 8.38, 7.2], [3.57, 10.26, 6.96], [0.71, 8.13, 6.96], [0.01, 7.13, 8.71], [2.87, 11.27, 8.71], [3.57, 7.16, 8.75], [0.71, 11.23, 8.75], [0.0, 10.21, 10.55], [2.87, 8.19, 10.55], [3.56, 10.23, 10.51], [0.7, 8.16, 10.51], [0.01, 7.15, 12.29], [2.87, 11.24, 12.29], [3.57, 7.15, 12.29], [0.7, 11.24, 12.29], [0.01, 10.22, 14.06], [2.87, 8.18, 14.06], [3.57, 10.22, 14.06], [0.7, 8.18, 14.06], [0.01, 7.15, 15.83], [2.87, 11.24, 15.83], [3.57, 7.15, 15.83], [0.7, 11.24, 15.83], [0.01, 10.22, 17.6], [2.87, 8.18, 17.6], [3.57, 10.22, 17.6], [0.7, 8.18, 17.6], [0.01, 7.15, 19.37], [2.87, 11.24, 19.37], [3.57, 7.15, 19.37], [0.7, 11.24, 19.37], [0.01, 10.22, 21.14], [2.87, 8.18, 21.14], [3.57, 10.22, 21.14], [0.7, 8.18, 21.14], [0.01, 7.15, 22.91], [2.87, 11.24, 22.91], [3.57, 7.15, 22.91], [0.7, 11.24, 22.91], [0.0, 10.27, 24.71], [2.86, 8.2, 24.62], [3.56, 10.24, 24.69], [0.69, 8.22, 24.69], [5.69, 7.1, 26.36], [2.88, 11.24, 26.49], [3.54, 7.07, 26.35], [0.7, 11.28, 26.54], [5.63, 10.24, 28.24], [2.77, 8.24, 27.91], [3.56, 10.08, 28.14], [0.63, 8.17, 28.13], [2.77, 3.82, 52.84], [3.91, 8.69, 53.52], [5.37, 7.4, 52.25], [4.38, 5.14, 51.96], [2.92, 9.32, 51.46], [1.44, 7.49, 50.74], [2.83, 5.59, 50.13], [4.26, 9.88, 49.49], [5.7, 8.04, 48.92], [4.27, 6.22, 48.28], [5.69, 4.38, 47.67], [1.4, 8.67, 47.07], [2.83, 6.81, 46.43], [1.39, 4.96, 45.81], [5.69, 9.25, 45.19], [4.26, 7.39, 44.55], [5.69, 5.55, 43.96], [1.41, 9.85, 43.33], [2.83, 8.0, 42.71], [1.4, 6.16, 42.12], [2.83, 4.31, 41.47], [4.25, 8.59, 40.86], [5.69, 6.74, 40.24], [4.26, 4.89, 39.6], [2.83, 9.18, 39.0], [1.41, 7.34, 38.38], [2.83, 5.5, 37.76], [4.26, 9.79, 37.16], [5.69, 7.94, 36.52], [4.25, 6.08, 35.91], [5.69, 4.23, 35.29], [1.32, 8.58, 34.59], [2.61, 6.67, 34.36], [1.49, 4.8, 33.53], [5.62, 9.11, 32.7], [4.44, 7.32, 31.57], [5.71, 5.27, 31.71], [1.18, 9.9, 30.79], [0.48, 7.56, 29.9], [1.65, 5.48, 29.94], [5.63, 9.96, 52.84], [1.05, 2.56, 53.52], [2.51, 1.26, 52.25], [1.52, 11.27, 51.96], [0.06, 3.18, 51.46], [4.3, 1.36, 50.74], [5.69, 11.72, 50.13], [1.4, 3.75, 49.49], [2.84, 1.91, 48.92], [1.41, 0.09, 48.28], [2.83, 10.51, 47.67], [4.26, 2.53, 47.07], [5.69, 0.68, 46.43], [4.25, 11.09, 45.81], [2.83, 3.11, 45.19], [1.4, 1.26, 44.55], [2.83, 11.68, 43.96], [4.27, 3.71, 43.33], [5.69, 1.87, 42.71], [4.26, 0.03, 42.12], [5.69, 10.44, 41.47], [1.39, 2.46, 40.86], [2.83, 0.61, 40.24], [1.4, 11.02, 39.6], [5.69, 3.05, 39.0], [4.27, 1.21, 38.38], [5.69, 11.63, 37.76], [1.4, 3.66, 37.16], [2.83, 1.8, 36.52], [1.39, 12.22, 35.91], [2.83, 10.37, 35.29], [4.3, 2.33, 34.7], [5.67, 0.46, 34.02], [4.21, 10.92, 33.39], [2.83, 2.89, 32.91], [1.39, 1.14, 32.21], [2.78, 11.56, 31.54], [4.35, 3.45, 31.14], [0.11, 1.76, 30.24], [4.14, 0.15, 29.74]], "relaxed_positions_A": [[5.6, 3.88, 7.21], [2.74, 2.25, 7.2], [3.57, 4.13, 6.96], [0.71, 2.0, 6.96], [0.01, 0.99, 8.71], [2.87, 5.14, 8.71], [3.57, 1.03, 8.75], [0.71, 5.1, 8.75], [0.0, 4.08, 10.55], [2.87, 2.05, 10.55], [3.56, 4.1, 10.51], [0.7, 2.03, 10.51], [0.01, 1.02, 12.29], [2.87, 5.11, 12.29], [3.57, 1.02, 12.29], [0.7, 5.11, 12.29], [0.01, 4.09, 14.06], [2.87, 2.04, 14.06], [3.57, 4.09, 14.06], [0.7, 2.04, 14.06], [0.01, 1.02, 15.83], [2.87, 5.11, 15.83], [3.57, 1.02, 15.83], [0.7, 5.11, 15.83], [0.01, 4.09, 17.6], [2.87, 2.04, 17.6], [3.57, 4.09, 17.6], [0.7, 2.04, 17.6], [0.01, 1.02, 19.37], [2.87, 5.11, 19.37], [3.57, 1.02, 19.37], [0.7, 5.11, 19.37], [0.01, 4.09, 21.14], [2.87, 2.04, 21.14], [3.57, 4.09, 21.14], [0.7, 2.04, 21.14], [0.01, 1.02, 22.91], [2.87, 5.11, 22.91], [3.57, 1.02, 22.91], [0.7, 5.11, 22.91], [0.0, 4.04, 24.65], [2.88, 2.01, 24.69], [3.58, 4.04, 24.6], [0.7, 2.0, 24.75], [0.01, 1.06, 26.59], [2.89, 5.02, 26.39], [3.57, 1.0, 26.47], [0.74, 5.1, 26.37], [0.03, 4.16, 28.16], [2.92, 2.09, 28.23], [3.7, 4.0, 28.01], [0.78, 2.1, 28.46], [5.6, 10.01, 7.21], [2.74, 8.38, 7.2], [3.57, 10.26, 6.96], [0.71, 8.13, 6.96], [0.01, 7.13, 8.71], [2.87, 11.27, 8.71], [3.57, 7.16, 8.75], [0.71, 11.23, 8.75], [0.0, 10.21, 10.55], [2.87, 8.19, 10.55], [3.56, 10.23, 10.51], [0.7, 8.16, 10.51], [0.01, 7.15, 12.29], [2.87, 11.24, 12.29], [3.57, 7.15, 12.29], [0.7, 11.24, 12.29], [0.01, 10.22, 14.06], [2.87, 8.18, 14.06], [3.57, 10.22, 14.06], [0.7, 8.18, 14.06], [0.01, 7.15, 15.83], [2.87, 11.24, 15.83], [3.57, 7.15, 15.83], [0.7, 11.24, 15.83], [0.01, 10.22, 17.6], [2.87, 8.18, 17.6], [3.57, 10.22, 17.6], [0.7, 8.18, 17.6], [0.01, 7.15, 19.37], [2.87, 11.24, 19.37], [3.57, 7.15, 19.37], [0.7, 11.24, 19.37], [0.01, 10.22, 21.14], [2.87, 8.18, 21.14], [3.57, 10.22, 21.14], [0.7, 8.18, 21.14], [0.01, 7.15, 22.91], [2.87, 11.24, 22.91], [3.57, 7.15, 22.91], [0.7, 11.24, 22.91], [0.0, 10.27, 24.72], [2.86, 8.2, 24.63], [3.56, 10.24, 24.68], [0.69, 8.22, 24.68], [5.7, 7.1, 26.37], [2.88, 11.23, 26.5], [3.55, 7.06, 26.35], [0.71, 11.28, 26.54], [5.65, 10.24, 28.24], [2.78, 8.21, 27.93], [3.57, 10.07, 28.13], [0.63, 8.18, 28.12], [2.76, 3.82, 52.86], [3.91, 8.68, 53.54], [5.37, 7.39, 52.27], [4.37, 5.14, 51.98], [2.92, 9.31, 51.47], [1.44, 7.49, 50.76], [2.83, 5.59, 50.15], [4.26, 9.88, 49.5], [5.7, 8.04, 48.93], [4.27, 6.22, 48.3], [5.68, 4.37, 47.68], [1.39, 8.66, 47.08], [2.82, 6.81, 46.44], [1.38, 4.96, 45.82], [5.69, 9.24, 45.21], [4.25, 7.39, 44.56], [5.69, 5.55, 43.97], [1.4, 9.84, 43.35], [2.82, 8.0, 42.73], [1.39, 6.16, 42.13], [2.82, 4.3, 41.49], [4.24, 8.59, 40.87], [5.69, 6.74, 40.25], [4.25, 4.88, 39.61], [2.83, 9.17, 39.02], [1.4, 7.34, 38.4], [2.82, 5.49, 37.78], [4.26, 9.78, 37.18], [5.69, 7.93, 36.54], [4.24, 6.08, 35.92], [5.69, 4.23, 35.3], [1.31, 8.59, 34.6], [2.57, 6.65, 34.43], [1.49, 4.78, 33.53], [5.62, 9.12, 32.71], [4.45, 7.34, 31.55], [5.7, 5.27, 31.72], [1.19, 9.91, 30.8], [0.48, 7.57, 29.89], [1.65, 5.47, 29.93], [5.62, 9.95, 52.86], [1.04, 2.55, 53.54], [2.51, 1.26, 52.27], [1.51, 11.27, 51.98], [0.06, 3.18, 51.47], [4.3, 1.35, 50.76], [5.69, 11.72, 50.15], [1.4, 3.75, 49.5], [2.83, 1.91, 48.93], [1.4, 0.08, 48.3], [2.82, 10.51, 47.68], [4.26, 2.53, 47.08], [5.69, 0.68, 46.44], [4.24, 11.09, 45.82], [2.82, 3.11, 45.21], [1.39, 1.26, 44.56], [2.83, 11.68, 43.97], [4.27, 3.71, 43.35], [5.68, 1.87, 42.73], [4.26, 0.03, 42.13], [5.69, 10.44, 41.49], [1.38, 2.45, 40.87], [2.82, 0.6, 40.25], [1.39, 11.01, 39.61], [5.69, 3.04, 39.02], [4.27, 1.2, 38.4], [5.68, 11.63, 37.78], [1.39, 3.65, 37.18], [2.82, 1.8, 36.54], [1.38, 12.21, 35.92], [2.82, 10.36, 35.3], [4.29, 2.34, 34.7], [5.68, 0.48, 34.04], [4.22, 10.93, 33.41], [2.85, 2.9, 32.89], [1.39, 1.14, 32.22], [2.78, 11.56, 31.55], [4.34, 3.46, 31.13], [0.13, 1.76, 30.24], [4.14, 0.15, 29.74]], "largest_force_eV_per_A": 0.036}, "notes_on_the_results": {"warnings": ["r²SCAN all but closes InN's gap, so its edges are less sure.", "In r²SCAN's narrower gaps the two crystals' bands overlap, so charge that passes between them may make the offsets too small.", "The joined cell has rearranged, moving an atom of Ga in CuGaSe₂ by 2.4 Å, and another search could end elsewhere."]}, "run_times": ["structure search with the learned potential PET-MAD and D3 (184 atoms): 415 s on 16 vCPUs (AMD EPYC).", "r²SCAN+rVV10 potentials and edges of a bulk crystal in our DFT code, 2 runs (4 to 8 atoms): 4 to 7 s each on 16 vCPUs (AMD EPYC).", "HSE06 band edges of a bulk crystal in our DFT code, 2 runs (4 to 8 atoms): 6 to 14 s each on 16 vCPUs (AMD EPYC).", "r²SCAN+rVV10 relaxation of a slab in our DFT code, 5 runs (80 to 184 atoms): 77 to 1,356 s each on 16 vCPUs (AMD EPYC, Intel Xeon).", "r²SCAN+rVV10 single point of a slab in our DFT code, 5 runs (80 to 184 atoms): 50 to 607 s each on 16 vCPUs (Intel Xeon)."]}